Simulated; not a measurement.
{"formula": "Ir3Bi2S2", "space_group": "C2/m", "property": "Bader charges", "method": {"name": "r²SCAN, with Bader's analysis of the density", "program": "our DFT code", "known_error": "In our tests on over 100 crystals, our DFT code's and VASP's mean charges of an element differed by 0.01 e in the median, and by about 0.3 e at most, in perchlorates, where our DFT code's match a calculation with all the electrons."}, "notes": ["Sites are numbered by element in the order of the structure's list, and are given only where an element's atoms differ by 0.05 e or more.", "A Bader charge is not an oxidation state: in a salt it's usually smaller, and in an alloy it also counts how the atoms share the space.", "Our own script averages the atoms' charges, and gives any maximum of the density on a bond between two like atoms of a non-metal or metalloid to those atoms.", "Electrons between the atoms, as in an electride, count as an atom's unless the density has a maximum there.", "The values leave out spin–orbit coupling."], "values": {"mean_charges_e": {"Ir": -0.22, "Bi": 0.84, "S": -0.51}, "charges_of_unlike_sites_e": {"Bi1": 0.88, "Bi2": 0.81}, "mean_basin_volumes_Å3": {"Ir": 18.6, "Bi": 24.3, "S": 21.2}}, "structure": {"cell": {"a": 11.371, "b": 8.464, "c": 8.171, "beta": 131.71}, "sites": [["Ir", "4e", 0.25, 0.25, 0], ["Ir", "4g", 0, 0.2469, 0], ["Ir", "4i", 0.2222, 0, 0.2019], ["Bi", "4i", 0.0051, 0, 0.7482], ["Bi", "4i", 0.5085, 0, 0.7678], ["S", "8j", 0.23, 0.2377, 0.6985]], "relaxed_in": "r²SCAN", "starting_structure": "a guess, made by putting other elements into another crystal's structure, and relaxing or resizing it with learned potentials"}, "ground_state": {"method": "r²SCAN", "program": "our DFT code", "energy_above_hull_meV_per_atom": 126, "magnetic_order": "none"}, "run_times": {"this_property": ["Our DFT code, r²SCAN single point with Bader charges (14 atoms, 294 k-points): 26 s on 16 vCPUs (Intel Xeon)."]}}